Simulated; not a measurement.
{"property": "nucleation of a metal on a surface: a small cluster, flat against heaped", "metal": "Al", "atoms": 2, "substrate": "Si(111), with one CH₃ on each top Si atom", "series": ["Al clusters on Si(111), with one CH₃ on each top Si atom, by the number of atoms", "Clusters of 2 atoms on Si(111), with one CH₃ on each top Si atom, by the metal", "Clusters of 2 Al atoms, by the substrate"], "slab": "The slab was cut from the bulk crystal, with 3 bilayers and an H-capped back. The lowest bilayer and its H are held. Its cell has 99 atoms. A cluster on top may be only metastable, and bindings can't be compared between metals here.", "method": "Plane-wave PAW DFT, with a dipole correction, a 2×2 k-mesh and 0.03 eV of Gaussian smearing, from which the energies are extrapolated to none. r²SCAN+rVV10 (cutoff 510 eV) chose the structures. PBEsol (510 eV) and rev-vdW-DF2 (510 eV) relaxed those again wherever they give a value, with no wider search. All are on r²SCAN+rVV10's lattice. HSE06+D3(BJ) (510 eV) gives single points on r²SCAN+rVV10's structures. In the DFT code each final energy had a search for lower electronic states with collinear spins, which doesn't try every magnetic order. There is no spin–orbit, zero-point or thermal term, and no vibrations were calculated. The free atom is in each method's lowest state, which needn't be the real atom's.", "search": "The learned potentials PET-MAD-S v1.6.0 and PET-OMat-S v1.0.0 (with D3) and a third one relaxed 350 random, grown and altered starts, and any that split or came within 4.3 Å of its periodic image was dropped. r²SCAN+rVV10 at 450 eV on a 1×1 k-mesh shifted off Γ began to relax 15 of their low structures, and went on with 8, of which 4 had the full settings. A potential also chose some of the relaxations' steps, but every structure here ends on DFT's own forces (at most 0.06 eV/Å, or 0.08 in the other relaxed methods).", "definitions": "A cluster is heaped if an atom sits on top of others, or stands over 1.2 Å above one and clearly further from the slab, so an upright one counts. Any other is called flat, and can be tilted, puckered or even three-dimensional. Either may be a saddle. One under which a bond of the slab has parted counts apart, as reacted. Reactions, alloying and defects weren't searched for. But for their difference, the energies are of the lower of flat and heaped, and a positive binding is a gain.", "known_errors": "This method missed our own marks against measurements. In r²SCAN+rVV10, dimers' binding on metals had a median error of 47% (0.09 eV; always guessing the measured median gives 34%), too strong in 6 of 14, with the right sign in 10 of 11 changes over 0.1 eV. Lone atoms' binding, nearly all on metals, had a median error of 26% (0.53 eV; always guessing the measured median gives 15%), too strong in 21 of 26, with the right sign in 48 of 62 changes over 0.1 eV. Whether the flat cluster of six is the lower gave the observed wetting in 50 of 59 pairs, and wrongly said 'wets' in 9 and 'does not wet' in 0, while guessing that metals alone are wetted gets 50. No nitride, silica or passivated face was among these. A search of twice the effort from another seed, on 25 random pairs of this sort, ended over 0.1 eV lower for 8 of 129 structures and as much higher for 1 (by at most 1.2 eV, or 11% of that one's binding against free atoms). It found 6 forms that the first hadn't, and missed 3. With a denser mesh (and a metal one layer thicker) or a wider sheet, the binding per atom of 12 clusters of four against free atoms moved by at most 0.09 eV (2%). Heaped less flat moved by at most 0.11 eV (10% of its mean size), but for one case whose new search missed the lowest heap, by 2.0 eV.", "doubts": ["Some of these results are doubtful; see the notes after them."], "energies_eV": {"heaped less flat, for the whole cluster (positive if flat is lower)": {"r²SCAN+rVV10": 0.15, "PBEsol": 0.16, "HSE06+D3(BJ)": 0.3}, "binding per atom, against lone adatoms": {"r²SCAN+rVV10": 0.79, "PBEsol": 0.79, "rev-vdW-DF2": 0.72, "HSE06+D3(BJ)": 0.74}, "binding of the last atom, against a lone adatom": {"r²SCAN+rVV10": 1.58, "PBEsol": 1.59, "rev-vdW-DF2": 1.44, "HSE06+D3(BJ)": 1.49}, "energy per atom over the bulk metal": {"r²SCAN+rVV10": 2.72, "PBEsol": 2.76, "rev-vdW-DF2": 2.39}, "binding per atom, against free atoms": {"r²SCAN+rVV10": 1.02, "PBEsol": 1.05, "rev-vdW-DF2": 0.96, "HSE06+D3(BJ)": 1.1}}, "agreement_on_the_sign": {"heaped less flat, for the whole cluster (positive if flat is lower)": "all 3 methods agree", "binding per atom, against lone adatoms": "all 4 methods agree"}, "changes_of_form": ["In rev-vdW-DF2 the heaped cluster became flat."], "structures_in_r²SCAN+rVV10": {"surface_cell_ang": [[11.53, 0.0], [-5.77, 9.99]], "flat": {"shape": "a line", "raised_atoms": 0, "distances_between_neighbours_ang": [2.7], "each_atom's_nearest_in_the_slab_ang": ["H 2.75, H 3.03, H 3.03, C 3.12", "H 2.81, H 2.88, H 3.10, C 3.12"], "heights_over_the_clean_slab's_highest_atom_but_H_ang": [3.05, 3.05], "largest_move_of_a_slab_atom_but_H_ang": 0.03, "bader_charge_e": 0.05, "atoms'_Hirshfeld_moments_muB": [0.9, 0.9], "moment_of_the_cell_muB": 2.0, "highest_filled_and_lowest_empty_level_on_the_mesh_from_the_vacuum_eV": [-4.09, -3.25], "binding_within_the_cluster_lifted_off_and_frozen_eV": 1.63, "binding_of_that_frozen_cluster_to_the_slab_eV": 0.41, "distance_to_its_periodic_image_ang": 8.8, "atoms_from_its_middle_ang": ["Al 1.35 0.00 0.00", "Al -1.35 0.00 0.00"], "nearest_slab_atoms_ang": ["H 0.89 -0.06 -2.71", "H -1.30 -0.77 -2.70", "H -1.48 1.00 -2.70", "H 2.32 1.00 -2.69", "H 2.53 -0.76 -2.68", "H -2.92 -0.05 -2.68", "C -1.90 0.06 -3.07", "C 1.92 0.06 -3.07"]}, "heaped": {"shape": "a line", "raised_atoms": 1, "distances_between_neighbours_ang": [2.48], "each_atom's_nearest_in_the_slab_ang": ["H 4.62", "H 3.00, H 3.11, H 3.28, H 3.37"], "heights_over_the_clean_slab's_highest_atom_but_H_ang": [4.9, 3.07], "largest_move_of_a_slab_atom_but_H_ang": 0.02, "bader_charge_e": 0.03, "atoms'_Hirshfeld_moments_muB": [1.0, 0.9], "moment_of_the_cell_muB": 2.0, "highest_filled_and_lowest_empty_level_on_the_mesh_from_the_vacuum_eV": [-4.21, -3.52], "binding_within_the_cluster_lifted_off_and_frozen_eV": 1.69, "binding_of_that_frozen_cluster_to_the_slab_eV": 0.2, "distance_to_its_periodic_image_ang": 10.1, "atoms_from_its_middle_ang": ["Al -0.31 0.77 0.92", "Al 0.31 -0.77 -0.92"], "nearest_slab_atoms_ang": ["H 1.20 -1.68 -3.64", "H -1.22 -0.58 -3.62", "H 0.94 1.00 -3.61", "H -0.99 -2.33 -3.61"]}}, "states_in_HSE06+D3(BJ)": {"flat": {"moment_of_the_cell_muB": 2.0, "highest_filled_and_lowest_empty_level_on_the_mesh_from_the_vacuum_eV": [-4.16, -3.05]}, "heaped": {"moment_of_the_cell_muB": 2.0, "highest_filled_and_lowest_empty_level_on_the_mesh_from_the_vacuum_eV": [-4.44, -3.36]}, "clean slab": {"band_edges_from_the_vacuum_on_a_3x3_mesh_through_Gamma_eV": [-4.23, -2.56]}, "D3's_part_of_heaped_less_flat_which_can_jump_with_coordination_eV": 0.17}, "lone_adatom": {"binding_against_the_free_atom_eV": {"r²SCAN+rVV10": 0.23, "PBEsol": 0.26, "rev-vdW-DF2": 0.24, "HSE06+D3(BJ)": 0.35}, "in_r²SCAN+rVV10": {"each_atom's_nearest_in_the_slab_ang": ["H 2.68, H 3.00, H 3.06"], "heights_over_the_clean_slab's_highest_atom_but_H_ang": [2.86], "largest_move_of_a_slab_atom_but_H_ang": 0.03, "bader_charge_e": 0.05, "atoms'_Hirshfeld_moments_muB": [0.8], "moment_of_the_cell_muB": 1.0, "highest_filled_and_lowest_empty_level_on_the_mesh_from_the_vacuum_eV": [-3.26, -2.9]}}, "free_atom's_unpaired_electrons": {"r²SCAN+rVV10": 1.0, "PBEsol": 1.0, "rev-vdW-DF2": 1.0, "HSE06+D3(BJ)": 1.0}, "bulk_metal_cohesive_energy_eV": {"r²SCAN+rVV10": 3.74, "PBEsol": 3.81, "rev-vdW-DF2": 3.35}, "clean_slab_in_r²SCAN+rVV10": {"band_edges_from_the_vacuum_on_a_3x3_mesh_through_Gamma_eV": [-3.96, -2.72]}, "notes_on_the_results": {"doubts": ["The lone adatom is only metastable. A separate search found one that stretches or opens a bond of the surface, and is more strongly bound by 0.65 eV in r²SCAN+rVV10 (74% of its binding), 0.54 eV in PBEsol (68% of its binding) and 0.40 eV in rev-vdW-DF2 (63% of its binding)."]}, "run_times": ["relaxations with a learned potential, and not DFT, 6 runs (100 to 101 atoms): 1 to 5 s each on one shared H100.", "search for a cluster's structures on the learned potential PET-MAD-S v1.6.0, 2 runs (100 to 101 atoms): 119 to 262 s each on 8 vCPUs (AMD EPYC, Intel Xeon).", "search for a cluster's structures on the learned potential PET-OMat-S v1.0.0, 2 runs (100 to 101 atoms): 358 to 663 s each on 8 vCPUs (AMD EPYC, Intel Xeon).", "r²SCAN+rVV10 points of a first look at a cluster, in the DFT code, 12 runs (100 to 101 atoms): 54 to 242 s each on 8 vCPUs (AMD EPYC, Intel Xeon).", "r²SCAN+rVV10 points of a first look at a cluster (first steps chosen on PET-MAD-S v1.6.0, corrected to them), in the DFT code, 4 runs (100 to 101 atoms): 71 to 357 s each on 8 vCPUs (AMD EPYC, Intel Xeon).", "r²SCAN+rVV10 points of a first look at a cluster (first steps chosen on PET-OMat-S v1.0.0, corrected to them), in the DFT code, 7 runs (100 to 101 atoms): 110 to 315 s each on 8 vCPUs (AMD EPYC, AMD EPYC 9755, Intel Xeon).", "r²SCAN+rVV10 points that relax a cluster (first steps chosen on PET-MAD-S v1.6.0, corrected to them), in the DFT code, 3 runs (101 atoms): 56 to 137 s each on 8 vCPUs (AMD EPYC, Intel Xeon).", "r²SCAN+rVV10 points that relax a cluster (first steps chosen on PET-OMat-S v1.0.0, corrected to them), in the DFT code (101 atoms): 1,541 s on 8 vCPUs (Intel Xeon).", "r²SCAN+rVV10 points that relax a cluster, with the search for lower states (first steps chosen on PET-MAD-S v1.6.0, corrected to them), in the DFT code, 2 runs (101 atoms): 352 to 712 s each on 16 vCPUs (Intel Xeon).", "r²SCAN+rVV10 points that relax a cluster, with the search for lower states, in the DFT code, 4 runs (100 to 101 atoms): 262 to 645 s each on 16 vCPUs (AMD EPYC, Intel Xeon).", "PBEsol points that relax a cluster, with the search for lower states (first steps chosen on PET-MAD-S v1.6.0, corrected to them), in the DFT code (101 atoms): 178 s on 16 vCPUs (AMD EPYC).", "rev-vdW-DF2 points that relax a cluster, with the search for lower states (first steps chosen on PET-MAD-S v1.6.0, corrected to them), in the DFT code (101 atoms): 185 s on 16 vCPUs (AMD EPYC).", "HSE06+D3(BJ) single point of a cluster on its slab, with the search for lower states, in the DFT code, 3 runs (100 to 101 atoms): 392 to 1,311 s each on 32 vCPUs (AMD EPYC, AMD EPYC 9755, Intel Xeon).", "r²SCAN+rVV10 single points of a cluster lifted off its slab, with the search for lower states, in the DFT code, 2 runs (2 atoms): 86 to 294 s each on 8 vCPUs (AMD EPYC 9755).", "PBEsol points that relax a cluster, with the search for lower states, in the DFT code, 2 runs (100 to 101 atoms): 153 to 390 s each on 16 vCPUs (AMD EPYC, Intel Xeon).", "rev-vdW-DF2 points that relax a cluster, with the search for lower states, in the DFT code, 2 runs (100 to 101 atoms): 199 to 1,110 s each on 16 vCPUs (Intel Xeon).", "r²SCAN+rVV10 relaxation of a clean slab (99 atoms): 93 s on 16 vCPUs (AMD EPYC).", "test of whether clusters break a slab's bonds, on the learned potential PET-MAD-S v1.6.0 (103 atoms): 165 s on 4 vCPUs (AMD EPYC).", "test of whether clusters break a slab's bonds, on the learned potential PET-OMat-S v1.0.0 (103 atoms): 235 s on 4 vCPUs (AMD EPYC).", "drawing of a cluster's random starts, 14 runs (100 to 105 atoms): 2 to 3 s each on 4 vCPUs (AMD EPYC, Intel Xeon).", "r²SCAN+rVV10 points that relax a cluster, in the DFT code, 2 runs (100 atoms): 43 to 46 s each on 8 vCPUs (AMD EPYC).", "PBEsol relaxation of a clean slab, 2 runs (99 atoms): 16 to 75 s each on 16 vCPUs (AMD EPYC).", "rev-vdW-DF2 relaxation of a clean slab, 2 runs (99 atoms): 27 to 80 s each on 16 vCPUs (AMD EPYC).", "r²SCAN+rVV10 single point of a clean slab, with the search for lower states, in the DFT code (99 atoms): 90 s on 16 vCPUs (AMD EPYC).", "r²SCAN+rVV10 states of a free atom in the DFT code (1 atoms): 249 s on 8 vCPUs (AMD EPYC).", "r²SCAN+rVV10 relaxation of a bulk metal in the DFT code (1 atoms): 8 s on 8 vCPUs (AMD EPYC).", "r²SCAN+rVV10 single point of a clean slab, for its band edges, in the DFT code (99 atoms): 9 s on one H200.", "PBEsol single point of a clean slab, with the search for lower states, in the DFT code (99 atoms): 69 s on 16 vCPUs (AMD EPYC).", "PBEsol states of a free atom in the DFT code (1 atoms): 78 s on 8 vCPUs (AMD EPYC).", "PBEsol relaxation of a bulk metal in the DFT code (1 atoms): 6 s on 8 vCPUs (AMD EPYC).", "rev-vdW-DF2 single point of a clean slab, with the search for lower states, in the DFT code (99 atoms): 63 s on 16 vCPUs (AMD EPYC).", "rev-vdW-DF2 states of a free atom in the DFT code (1 atoms): 164 s on 8 vCPUs (AMD EPYC).", "rev-vdW-DF2 relaxation of a bulk metal in the DFT code (1 atoms): 9 s on 8 vCPUs (AMD EPYC).", "HSE06+D3(BJ) single point of a clean slab, with the search for lower states, in the DFT code (99 atoms): 29 s on one H100.", "HSE06+D3(BJ) states of a free atom in the DFT code (1 atoms): 80 s on 8 vCPUs (AMD EPYC).", "HSE06+D3(BJ) single point of a clean slab, for its band edges, in the DFT code (99 atoms): 12 s on one H200."]}